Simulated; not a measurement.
{"property": "segregation of a dopant, solute or vacancy to a planar fault", "host": "InSb", "host_structure": "zinc-blende", "fault": "intrinsic stacking fault on (1 1 1)", "guest": "Mg on a site of In, at a charge of −1", "series": ["Guests on sites of In at the intrinsic stacking fault on (1 1 1) in zinc-blende InSb"], "definition": "A segregation energy is that of the cell with the guest at a site, less that with it at the reference, 8.1 Å from the fault's middle. A negative one means that the fault binds the guest. The cell has a uniform background of opposite charge, and no free carriers. The record is for this charge alone, which needn't be the stable one. The fault is polar: in r²SCAN an electron's potential energy steps by +0.004 eV across it, as the height rises towards the cation face. So a negative guest lies 0.004 eV higher anywhere above the fault, until free carriers screen the step. Its energies are shifted to count from the crystal on the other side, with the repeated cell's own field taken out. Every method takes r²SCAN's step, so they agree more than they otherwise would. ", "method": "r²SCAN in VASP 6.6.1, with plane waves and PAW, in a fixed periodic cell of 120 sites, in which the faults lie 19 Å apart and the guest 16.1 Å from its images. The learned potential PET-MAD, which knows no charge, relaxed 20 starts, with the guest or its neighbours pushed off each site. r²SCAN relaxed every atom, from each ideal site, shaken and without symmetry. It took the PAW files Sb_GW, In and Mg, and our own optimiser moved the atoms. Any Bader charges are critic2's, on VASP's grid, and any moments are within the PAW spheres. The plane waves had a cutoff of 350 eV, with Gaussian smearing of 0.01 eV, and energies are taken to zero width. The k-mesh was 2×2×1, shifted off Γ. Each final structure was run with and without spin, unless it had closed shells and a gap of over 0.4 eV, and the lower state kept. HSE06 and PBEsol repeated the main sites as single points on r²SCAN's structures, at 350 and 350 eV. The structures were scaled by 0.996 for PBEsol, which brings the pure host to that functional's own volume. HSE06 began from r²SCAN's spin, at the one k-point (¼, ¼, ¼) and with a coarser grid for the orbitals, and its energies add r²SCAN's change from those to its own mesh and grid. There is no spin–orbit coupling, and no vibration or temperature. Neighbours are listed out to 3.47 Å, or to 1.22 times the nearest one's distance if that is more. The clean fault's and the perfect crystal's values are from smaller cells, with their own meshes and cutoffs. VASP's warning BRMIX is harmless where it comes from starting a charged cell with neutral atoms' densities.", "known_errors": "No segregation energy has been checked against a measurement. Wider or longer cells moved ten guests' energies by 0.003 eV (3%) on average, and at most by 0.019. A search with about three times the starts, and harder shakes, changed one of 32 cases drawn at random by over 0.01 eV: an interstitial H, by 0.08. None of those guests had a lone pair. Any checks and tests that are quoted were made in another program, our DFT code, on like cells. On 33 cases in semiconductors, the two programs' segregation energies differed on average by 0.005 eV (2%) in r²SCAN and 0.004 (2%) in HSE06, and at most by 0.04 of 1.5 eV.", "segregation_energy_on_the_site_nearest_the_fault's_middle_eV": {"r2SCAN": 0.0, "HSE06": -0.003, "PBEsol": -0.002}, "agreement": "Every method is within 0.01 of zero.", "lowest_site_near_the_fault": {"height_ang": -3.33, "segregation_energy_eV": {"r2SCAN": -0.009, "HSE06": -0.012, "PBEsol": -0.011}}, "sites": [{"height_ang": 0.48, "segregation_energy_eV": {"r2SCAN": 0.0, "HSE06": -0.003, "PBEsol": -0.002}, "r2SCAN": {"without_the_guest": {"stacking": "hexagonal", "neighbours_ang": "3 Sb at 2.844, 1 Sb at 2.854"}, "neighbours_ang": "3 Sb at 2.802, 1 Sb at 2.814", "move_off_the_site_ang": 0.01, "bader_charge_e": 1.5, "gap_on_a_mesh_that_misses_the_band_edges_eV": 1.22}}, {"height_ang": -3.33, "segregation_energy_eV": {"r2SCAN": -0.009, "HSE06": -0.012, "PBEsol": -0.011}, "r2SCAN": {"without_the_guest": {"stacking": "hexagonal", "neighbours_ang": "3 Sb at 2.843, 1 Sb at 2.855"}, "neighbours_ang": "3 Sb at 2.800, 1 Sb at 2.809", "move_off_the_site_ang": 0.01, "bader_charge_e": 1.5, "gap_on_a_mesh_that_misses_the_band_edges_eV": 1.23}}, {"height_ang": 4.28, "segregation_energy_eV": {"r2SCAN": 0.004}, "r2SCAN": {"without_the_guest": {"stacking": "cubic", "neighbours_ang": "4 Sb at 2.843"}, "neighbours_ang": "3 Sb at 2.799, 1 Sb at 2.803", "move_off_the_site_ang": 0.01, "bader_charge_e": 1.5, "gap_on_a_mesh_that_misses_the_band_edges_eV": 1.22}}, {"height_ang": -7.12, "segregation_energy_eV": {"r2SCAN": 0.001}, "r2SCAN": {"without_the_guest": {"stacking": "cubic", "neighbours_ang": "4 Sb at 2.842"}, "neighbours_ang": "3 Sb at 2.796, 1 Sb at 2.799", "move_off_the_site_ang": 0.01, "bader_charge_e": 1.5, "gap_on_a_mesh_that_misses_the_band_edges_eV": 1.24}}, {"height_ang": 8.07, "role": "the reference", "stands_at_eV": 0.004, "r2SCAN": {"without_the_guest": {"stacking": "cubic", "neighbours_ang": "4 Sb at 2.842"}, "neighbours_ang": "4 Sb at 2.797", "move_off_the_site_ang": 0.01, "bader_charge_e": 1.5, "gap_on_a_mesh_that_misses_the_band_edges_eV": 1.23}}], "clean_fault_r2SCAN": {"energy_mJ_per_m2": 34.8, "expansion_along_the_normal_ang": 0.02, "volume_for_each_site_ang3": 35.42}, "perfect_crystal_r2SCAN": {"space_group": "F-43m (216)", "unstrained_cell_to_which_the_indices_refer": {"a_ang": 6.566, "b_ang": 6.566, "c_ang": 6.566, "alpha": 90.0, "beta": 90.0, "gamma": 90.0}, "bulk_modulus_at_fixed_shape_and_sites_GPa": 43, "unstrained_gap_on_its_own_denser_mesh_eV": 0.0}, "structures_r2SCAN": {"about": "The atoms are those nearest the guest, in Å from it, with z along the fault's normal.", "cell_ang": [[13.928, -8.041, 0.0], [0.0, 16.083, 0.0], [0.0, 0.0, 18.974]], "at_a_height_of_0.48_ang": ["Mg 0.000 0.000 0.000", "Sb -2.285 -1.323 -0.934", "Sb 0.004 2.641 -0.935", "Sb 2.290 -1.322 -0.934", "Sb 0.004 -0.002 2.814", "In -4.622 -0.038 -0.019", "In -2.278 4.021 -0.019", "In -2.339 -3.989 -0.018", "In 2.285 4.021 -0.018", "In -2.329 -1.348 -3.763", "In 4.627 -0.038 -0.019", "In 2.346 -3.989 -0.019", "In 0.004 2.693 -3.763", "In 2.338 -1.349 -3.762", "In -2.281 -1.320 3.812", "In 0.004 2.637 3.811", "In 2.290 -1.321 3.810", "Sb 0.004 -0.002 -4.722"], "at_the_reference": ["Mg 0.000 0.000 0.000", "Sb -2.284 1.318 -0.925", "Sb 2.287 1.317 -0.924", "Sb 0.002 -2.640 -0.924", "Sb 0.003 -0.002 2.799", "In -2.337 1.349 -3.743", "In 0.003 -2.704 -3.742", "In 2.343 1.350 -3.742", "In -2.281 -1.321 3.793", "In 0.003 2.635 3.794", "In -4.620 0.030 -0.017", "In -2.336 3.986 -0.017", "In 2.342 3.985 -0.017", "In 2.287 -1.321 3.793", "In -2.280 -4.021 -0.018", "In 4.625 0.030 -0.017", "In 2.286 -4.021 -0.017"]}, "run_times": ["r²SCAN relaxation of the perfect crystal, in VASP (2 atoms): 174 s on 16 vCPUs (AMD EPYC).", "r²SCAN relaxation of a fault, with single points of it and of the perfect crystal, in VASP, 2 runs (10 to 28 atoms): 151 to 492 s each on 32 vCPUs (Intel Xeon).", "a search of a guest's sites and forms on the learned potential PET-MAD (120 atoms): 48 s on 16 vCPUs (Intel Xeon).", "r²SCAN runs of the wide cell without a guest, in VASP, 2 runs (120 atoms): 455 to 1,441 s each on 32 vCPUs (AMD EPYC).", "r²SCAN relaxation and single point of a guest at one site, in VASP, 5 runs (120 atoms): 767 to 1,118 s each on 32 vCPUs (AMD EPYC, Intel Xeon).", "HSE06 single points on r²SCAN's structures, in VASP, 3 runs (120 atoms): 845 to 1,344 s each on 32 vCPUs (AMD EPYC, Intel Xeon).", "PBEsol search for the perfect crystal's volume, in VASP (2 atoms): 21 s on 16 vCPUs (Intel Xeon).", "PBEsol single points on r²SCAN's structures, in VASP, 3 runs (120 atoms): 122 to 174 s each on 32 vCPUs (AMD EPYC, Intel Xeon)."]}